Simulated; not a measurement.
{"property": "ideal tensile strength", "host": "HfO2", "host_structure": "tetragonal", "load": "tension along [1 1 0]", "series": ["Ideal strengths of tetragonal HfO2", "The ideal strength of tetragonal crystals in tension along [1 1 0]"], "definition": "The crystal is stretched along [1 1 0], which is z, with its atoms and the other five stresses relaxed. The x axis is along [0 0 1]. The ideal strength is the first peak of the true stress against the engineering strain, along a path that keeps the cell's periodicity and the symmetry that the load leaves. It is an upper bound for a crystal with no defects, and real ones usually fail far below it.", "method": "r²SCAN, PBEsol and RPBE each relaxed the crystal and followed its own path, in VASP 6.6.1 (a patched build), in a cell of 6 atoms with 256 k-points and Gaussian smearing of 0.07 eV. All values are from plane waves to 600 eV and the PAW datasets Hf_sv_GW and O_GW_new. Stresses were corrected for the basis's Pulay stress. An optimiser of ours relaxed whatever the load's symmetry leaves free, until what was left should change the stress by about 1% or 0.02 GPa, though a point, even the peak, can be some 6% high where the crystal is about to give way. The highest point was then nudged, within that symmetry, and relaxed again more tightly. A fall of under 2% or 0.03 GPa isn't counted as a peak. The peak is the highest calculated point, so its strain can be off by half a step, and its stress can be about 2% low. HSE06 is a single point at r²SCAN's peak, on 54 k-points. Its stress is the slope of its energy along that path, with r²SCAN's change to the finer mesh added, so it only estimates its own peak. The runs had no spin, and at the highest stress a start from parallel moments found no lower state. r²SCAN's path was tested near its highest stress, and further back if it was unstable there. The test took the phonons by finite displacements (Phonopy), at the 4 wavevectors of a supercell of 24 atoms with 27 k-points, and long waves in every direction from the elastic constants under that stress. It misses instabilities at other wavevectors, and any that has healed by that strain. Wavevectors are in the conventional cell's reciprocal vectors. A long wave's stiffness isn't given where a phonon at Γ is imaginary. Gaps are those on the k-mesh. There is no spin–orbit coupling, zero-point motion or temperature.", "known_errors": "On the cases calculated so far, the main method missed its check against published measurements, most of them taken from abstracts or at second hand: the limit in tension should be at least the strength of the best whiskers, nanowires and sheets, and was 2.4 times that at the median of 31 axes. But it was over 10% below in 5, mostly fcc metals along [1 1 0], whose measurements are themselves doubtful. Over all, the order was right in 84% of the pairs whose measurements differ by over 30%. In a sample of cases, a finer k-mesh with less smearing moved most peaks by under 1%, but several metals' by up to 7%. Where a curve pauses, the mesh can also decide whether that pause counts as the first peak, and so change the value severalfold. Single points in a second code, our DFT code, on the same structures gave most peak stresses within 2%, and all over 1 GPa within 6%. Where PBEsol's peak was estimated in the same way as HSE06's, as a test, it missed that functional's own by 1% at the median, but by over 10% in a few cases.", "peak_stress_GPa": {"r2SCAN": 103.7, "PBEsol": 98.1, "RPBE": 82.9, "HSE06": 111.1}, "agreement": "The methods span 28.2 GPa, or 28% of their mean size.", "strain_at_the_peak_percent": {"r2SCAN": 47.5, "PBEsol": 47.5, "RPBE": 45.0}, "how_the_path_ends": {"r2SCAN, PBEsol and RPBE": "The stress passes through a smooth peak."}, "earlier_instability": "In r²SCAN the path becomes unstable at about 2.8% strain and 13.0 GPa, which is 13% of its highest stress, by a long elastic wave that runs along about (1, 0, 0) in x, y and z and moves the atoms along (0, 1, 0), or else by a phonon at Γ, which is imaginary in the same test. Beyond that the crystal would leave this path. It may fail there, or turn into a less symmetric form that carries more, which wasn't followed.", "peak_stress_over_modulus_under_this_load_r2SCAN": 0.219, "unstrained_crystal": {"space_group": "P4_2/nmc (137)", "conventional_cell_to_which_the_indices_refer": {"r2SCAN": {"a_ang": 3.572, "c_ang": 5.181}, "PBEsol": {"a_ang": 3.565, "c_ang": 5.152}, "RPBE": {"a_ang": 3.626, "c_ang": 5.326}}, "modulus_under_this_load_from_the_elastic_constants_r2SCAN_GPa": 474, "the_same_from_a_parabola_through_the_path's_first_three_points_r2SCAN_GPa": 474, "structure_r2SCAN": {"cell_ang": [[0.0, 2.526, 2.526], [0.0, -2.526, 2.526], [5.181, 0.0, 0.0]], "atoms_ang": ["Hf 0.000 0.000 0.000", "Hf 2.590 0.000 2.526", "O 1.030 -1.263 1.263", "O 3.620 -1.263 1.263", "O 1.561 1.263 1.263", "O 4.151 1.263 1.263"]}}, "path_r2SCAN": {"columns": ["strain_percent", "stress_GPa", "energy_meV_per_atom", "volume_change_percent", "strain_along_x_percent", "strain_along_y_percent", "the_Hf–O_bond_that_stretches_most_ang", "gap_eV"], "rows": ["0.0 | -0.02 | 0.0 | 0.0 | 0.0 | 0.0 | 2.372 | 5.23", "1.0 | 4.67 | 1.6 | 0.6 | -0.2 | -0.2 | 2.377 | 5.17", "2.5 | 11.5 | 9.9 | 1.6 | -0.3 | -0.6 | 2.388 | 4.98", "5.0 | 22.3 | 38.6 | 3.3 | -0.4 | -1.2 | 2.412 | 4.61", "7.5 | 32.2 | 84.5 | 5.2 | -0.4 | -1.7 | 2.441 | 4.2", "10.0 | 40.9 | 146.1 | 7.4 | -0.1 | -2.3 | 2.48 | 3.79", "12.5 | 49.5 | 221.9 | 9.5 | 0.3 | -3.0 | 2.512 | 3.4", "15.0 | 56.9 | 310.6 | 11.7 | 0.7 | -3.6 | 2.553 | 3.02", "17.5 | 63.8 | 411.1 | 14.1 | 1.4 | -4.2 | 2.596 | 2.67", "20.0 | 69.4 | 522.4 | 16.7 | 2.2 | -4.8 | 2.648 | 2.3", "22.5 | 75.5 | 643.8 | 19.3 | 3.0 | -5.4 | 2.692 | 1.94", "25.0 | 80.2 | 774.5 | 22.2 | 4.0 | -6.0 | 2.747 | 1.6", "27.5 | 85.3 | 913.8 | 25.0 | 5.0 | -6.6 | 2.793 | 1.27", "30.0 | 88.9 | 1061.2 | 28.2 | 6.2 | -7.1 | 2.852 | 0.96", "32.5 | 93.1 | 1215.9 | 31.3 | 7.2 | -7.6 | 2.896 | 0.68", "35.0 | 95.6 | 1377.4 | 34.7 | 8.6 | -8.1 | 2.959 | 0.41", "37.5 | 99.2 | 1545.0 | 37.8 | 9.5 | -8.4 | 2.993 | 0.12", "40.0 | 101.0 | 1717.4 | 41.2 | 10.6 | -8.8 | 3.048 | 0.0", "42.5 | 102.6 | 1894.3 | 44.3 | 11.4 | -9.1 | 3.087 | 0.0", "45.0 | 102.9 | 2073.0 | 47.3 | 12.3 | -9.6 | 3.137 | 0.0", "47.5 | 103.7 | 2253.3 | 49.6 | 12.8 | -10.1 | 3.172 | 0.0", "50.0 | 103.5 | 2433.7 | 51.4 | 13.1 | -10.8 | 3.195 | 0.0", "52.5 | 102.6 | 2611.5 | 52.6 | 13.2 | -11.6 | 3.223 | 0.0", "55.0 | 100.5 | 2784.8 | 53.2 | 13.0 | -12.5 | 3.248 | 0.0"]}, "tests_of_stability_r2SCAN": {"columns": ["strain_percent", "lowest_phonon", "stiffness_of_the_softest_long_wave_GPa"], "rows": ["2.5 | 0.85 THz at Γ | 5.8", "5.0 | 2.03i THz at Γ | –", "10.0 | 3.36i THz at Γ | –", "15.0 | 4.38i THz at Γ | –", "25.0 | 7.25i THz at Γ | –", "40.0 | 14.62i THz at Γ | –"]}, "path_PBEsol_strain_percent_and_stress_GPa": "0.0 -0.03; 1.0 4.52; 2.5 11.1; 5.0 21.4; 7.5 31.0; 10.0 39.4; 12.5 47.5; 15.0 54.8; 17.5 61.3; 20.0 66.7; 22.5 72.3; 25.0 77.1; 27.5 81.5; 30.0 85.4; 32.5 88.8; 35.0 91.7; 37.5 94.2; 40.0 95.6; 42.5 97.2; 45.0 97.9; 47.5 98.1; 50.0 97.4; 52.5 95.9", "path_RPBE_strain_percent_and_stress_GPa": "0.0 0.0; 1.0 3.92; 2.5 9.62; 5.0 18.6; 7.5 26.9; 10.0 34.4; 12.5 41.3; 15.0 47.4; 17.5 53.1; 20.0 58.0; 22.5 62.5; 25.0 66.5; 27.5 70.2; 30.0 73.2; 32.5 76.1; 35.0 78.0; 37.5 79.7; 40.0 81.0; 42.5 82.0; 45.0 82.9; 47.5 82.1; 50.0 81.3; 52.5 80.4", "at_the_highest_stress_r2SCAN": {"space_group": "Ccce (68)", "stresses_xx_yy_zz_yz_xz_xy_GPa_tension_positive": [0.08, 0.07, 103.7, 0.0, 0.0, 0.0], "bonds_in_the_cell_with_their_lengths_unstrained_and_here_ang": ["8 Hf–O: 2.37 to 3.17", "8 Hf–O: 2.06 to 2.27"], "structure": {"cell_ang": [[0.0, 2.271, 3.726], [0.0, -2.271, 3.726], [5.845, 0.0, 0.0]], "atoms_ang": ["Hf 0.000 0.000 0.000", "Hf 2.922 0.000 3.726", "O 0.620 -1.136 1.863", "O 3.543 -1.136 1.863", "O 2.302 1.136 1.863", "O 5.224 1.136 1.863"]}}, "gaps_there_on_HSE06's_mesh_eV": {"HSE06": 0.0, "r2SCAN": 0.0}, "run_times": ["r²SCAN relaxation of the crystal, in VASP (6 atoms): 174 s on 16 vCPUs (AMD EPYC).", "r²SCAN relaxations along the path, in VASP (6 atoms): 1,036 s on 16 vCPUs (AMD EPYC).", "r²SCAN single point at the peak, and a trial of moments, in VASP (6 atoms): 170 s on 16 vCPUs (AMD EPYC).", "HSE06 single point at the peak, in VASP (6 atoms): 482 s on 32 vCPUs (AMD EPYC).", "r²SCAN single point at the peak, in VASP (6 atoms): 29 s on 16 vCPUs (Intel Xeon).", "r²SCAN phonons and stiffness of the unstrained crystal, in VASP (24 atoms): 403 s on 32 vCPUs (AMD EPYC).", "r²SCAN phonons and stiffness of the strained crystal, in VASP, 6 runs (24 atoms): 532 to 867 s each on 32 vCPUs (AMD EPYC, Intel Xeon).", "PBEsol relaxation of the crystal, in VASP (6 atoms): 78 s on 16 vCPUs (AMD EPYC).", "PBEsol relaxations along the path, in VASP (6 atoms): 898 s on 16 vCPUs (AMD EPYC).", "RPBE relaxation of the crystal, in VASP (6 atoms): 86 s on 16 vCPUs (AMD EPYC).", "RPBE relaxations along the path, in VASP (6 atoms): 587 s on 16 vCPUs (AMD EPYC)."]}